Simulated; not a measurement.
{"formula": "CrV4S8", "space_group": "P6_3/mmc", "property": "magnetic ground state among collinear orders", "method": {"name": "r²SCAN", "program": "dft", "known_error": "On insulators without a U in our tests, it told rightly whether a magnet has a net moment or is an antiferromagnet in 124 of 135, missed measured ordered moments by 0.4 μB on average, and gave an order to 9 of 22 that really have none. Its competing phases and elements may have used one too. Put on one zero, their energies agreed within 0.13 meV per atom in nine of ten, but about one magnetic run in fifty ended in another state."}, "notes": ["The moments are spins alone, and a site's is that within a sphere whose radius is about 0.4 of its atom's shortest bond.", "A label such as V1 counts that element's sites, in the structure's order."], "caution": "Some of these results are doubtful; see the notes after them.", "structure": {"cell": {"a": 6.43, "c": 11.896}, "sites": [["Cr", "2a", 0, 0, 0], ["V", "2b", 0, 0, 0.25], ["V", "6h", 0.4925, 0.985, 0.25], ["S", "4f", "1/3", "2/3", 0.1242], ["S", "12k", 0.1662, 0.3324, 0.6277]], "relaxed_in": "r²SCAN", "starting_structure": "a guess, made by putting other elements into another crystal's structure, and relaxing or resizing it with learned potentials"}, "values": {"magnetic_order": "antiferromagnetic", "kind_of_order_is_decided_in_this_method": true, "net_moment_μB_per_formula_unit": 0.0, "site_moments_μB": {"Cr": [2.68, -2.68], "V1": [0.61, -0.61], "V2": [0.9, -0.9, 0.59, -0.59]}, "list_of_orders": [{"order": "the ground state's order (spins opposed in none of the Cr–Cr pairs at 5.94 Å and 2/3 at 6.39 Å)", "energy_meV_per_magnetic_atom": -4.9}, {"order": "parallel spins on Cr with V1 and V2 opposed (0.3 to 0.6 μB on V)", "energy_meV_per_magnetic_atom": -1.6}, {"order": "parallel spins on Cr with V1 and V2 opposed (0.2 to 0.6 μB on V)", "energy_meV_per_magnetic_atom": -1.5}, {"order": "parallel spins on Cr with V1 and V2 opposed (0.3 to 0.7 μB on V)", "energy_meV_per_magnetic_atom": -1.1}, {"order": "parallel spins on Cr with V1 opposed (0.6 μB on only 1/4 of the V)", "energy_meV_per_magnetic_atom": 0}, {"order": "spins opposed in all of the Cr–Cr pairs at 5.94 Å and none at 6.39 Å (0.4 μB on V)", "energy_meV_per_magnetic_atom": 22}]}, "ground_state": {"method": "r²SCAN", "program": "dft", "energy_above_hull_meV_per_atom": 44}, "notes_on_the_results": {"notes": ["By their coarse meshes of k-points, the list's energies can be several meV off.", "Spins are opposed in all of the Cr–V1 pairs at 2.97 Å and in 2/3 of the V2–V2 pairs at 3.07 Å.", "This is the lowest state found from 80 collinear starts. The list's distances and energies, per Cr or V atom, are from rougher runs with fewer k-points, on the structure relaxed from parallel spins. With the two compared states relaxed and with the full k-points, this state lies 6.3 meV per Cr or V atom below the state whose large Cr spins are parallel. The list leaves out further states, from −0.8 up.", "The starting structure's symmetry leaves electrons in a partly filled degenerate level, which this order's lower symmetry splits. Parallel spins weren't found with the same distortion, so the small difference between the two may hold more than a coupling of the spins.", "In its magnetic order, a distortion shifts atoms by up to 0.03 Å, which is averaged out in the structure that is given.", "Calculated moments can open a gap as narrow as this crystal's in one that is really a metal, as r²SCAN's do in TaSe₂, though a real gap may also be wider."]}}